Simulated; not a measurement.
{"material": "I4₁/amd YVO₄(100) on R-3m RbNdS₂(0001)", "family": "junctions of semiconductors and insulators", "design": {"substrate": "RbNdS2", "film": "YVO4", "fit": 1}, "method": "One abrupt interface between two stoichiometric slabs in vacuum, at 0 K, with the film strained to the substrate. Indices are on the axes of each space group's standard setting. Each crystal was relaxed beforehand in r²SCAN+rVV10 in VASP. The learned potential PET-MAD ranked its faces and endings, and with D3 chose the arrangement, and but for magnetic metals and some other magnets set the film's thinning and inner displacements and each slab's far face, which DFT holds as they are. r²SCAN+rVV10 in our DFT code (PAW, 480 eV, dipole correction) relaxed up to 6 Å on each side of the interface, and the same atoms of each slab alone, for up to three pairs of endings. The values are those of the pair with the highest work of separation less the cost of its two cuts, which is the potential's less what the bare slabs gain in DFT. Band edges are those of the unstrained bulk crystals in HSE06, plus any spin–orbit shift from r²SCAN in VASP, lined up by the atoms' potentials in each slab's middle, and followed to the interface along any field there.", "check_against_measurements": {"summary": "The valence offsets were compared with published measurements on 103 pairs, whatever face was measured, and the conduction offsets on 40, many of them derived from measured gaps. They were 0.91 and 0.93 eV off (root mean square). Half of the valence offsets were within 0.38 eV, but 19 missed by over 1 eV, and the worst by 3.9 eV. Sorted afterwards, those with a face that is said to be made neutral by a partly filled plane, or with a warning of a field, did no better than predicting no change, and those with a gap of over 6 eV were about 1.2 eV off. The work and the dipole are unchecked. About a fifth of the library was added after this comparison: most of its magnets, ordered alloys and semimetals, every crystal of over 24 atoms, and those with Pr, Nd or a noble gas.", "properties": {"valence offset": {"bar": "missed, with a mean error in a change of 0.92 eV, against a bar of 0.35 and 1.76 for predicting no change", "least_change_taken_as_resolved": "0.95 eV"}, "conduction offset": {"bar": "missed, with a mean error in a change of 0.70 eV, against a bar of 0.35 and 1.42 for predicting no change", "least_change_taken_as_resolved": "0.95 eV"}}}, "known_limit": "Our DFT code often warns that a k-mesh, which is shifted off Γ, lacks the crystal's symmetry. For 107 bulk crystals with that warning, the HSE06 gaps were within 0.1 eV of VASP's. Its effect on the slabs is untested.", "warnings": ["The 4f electrons of Nd are held in the core, as for a trivalent atom, by pslibrary's PAW files with an added f projector that was set by agreement with VASP.", "In real RbNdS₂, 4f levels can lie inside this gap, which may then be narrower, and neither code has them.", "Nothing tests how far the two crystals would react in time, or whether this interface could be grown. Other faces, endings or oxygen contents can give very different values."], "caution": "Some of these results are doubtful; see the notes after them.", "substrate": {"formula": "RbNdS2", "space_group": "R-3m", "lattice_lengths_A": [4.196, 4.196, 22.913], "face": "(0001)", "cells_in_the_ending": 2, "outer_planes_before_relaxing": "Rb, S₂ at 2.3 Å", "on_the_relaxed_bare_face": "each element's outermost atom lies at a depth of 0.0 Å for Rb, 1.9 Å for S and 3.5 Å for Nd", "hse06_gap_eV": 3.08, "r2scan_rvv10_gap_without_spin_orbit_coupling_eV": 2.53, "spin_orbit_coupling_included": true, "bare_ionisation_energy_eV": 2.46, "bare_electron_affinity_eV": -0.61}, "film": {"formula": "YVO4", "space_group": "I4_1/amd", "lattice_lengths_A": [7.104, 7.104, 6.284], "face": "(100)", "cells_in_the_ending": 1, "outer_planes_before_relaxing": "O₂, Y₂V₂O₄ at 1.3 Å, O₂ at 2.6 Å", "on_the_relaxed_bare_face": "each element's outermost atom lies at a depth of 0.0 Å for O, 1.2 Å for V and 1.3 Å for Y", "note": "The lattice lengths are the unstrained crystal's, and the bare levels the strained film's.", "hse06_gap_eV": 4.45, "r2scan_rvv10_gap_without_spin_orbit_coupling_eV": 3.3, "spin_orbit_coupling_included": true, "bare_ionisation_energy_eV": 8.64, "bare_electron_affinity_eV": 4.19}, "fit": "2 cells of YVO₄(100) on 6 of RbNdS₂(0001), with [010] along [1-100], in 91.5 Å² and 216 atoms; the film is strained by +2.3% and +0.2% in the plane and −0.3% along its normal", "values": {"valence_offset_eV": -3.83, "conduction_offset_eV": -2.45, "work_of_separation_J_per_m2": 0.25, "shortest_distance_across_A": 2.89, "interface_dipole_eV": 2.35, "alignment": "staggered (type II), with the lower conduction edge in YVO₄ and the higher valence edge in RbNdS₂"}, "standard_errors": {"valence_offset_eV": 0.2, "conduction_offset_eV": 0.2, "interface_dipole_eV": 0.2}, "definitions": {"valence_offset_eV": "The film's valence edge less the substrate's.", "conduction_offset_eV": "The film's conduction edge less the substrate's.", "work_of_separation_J_per_m2": "The energy to part the interface into two relaxed slabs, with the film still strained.", "shortest_distance_across_A": "The shortest distance between an atom of the substrate and one of the film.", "interface_dipole_eV": "How far joining raises the film's levels against the substrate's, from where a common vacuum level puts them.", "standard_errors": "Rough allowances for tied endings, a field in a slab, charge in r²SCAN's bands or a semimetal's gap on the k-mesh. They aren't statistical, and leave out the method's own error."}, "search": ["the learned potential PET-MAD, with D3's dispersion, relaxed 32 placings, and has a work of separation of 0.55 J/m² for this one", "RbNdS₂(0001) is made neutral by a partly filled outer plane, and ends, before relaxing and in 2 cells of its face, in Rb, S₂ at 2.3 Å", "YVO₄ ends, before relaxing and in one cell of its face, in O₂, Y₂V₂O₄ at 1.3 Å, O₂ at 2.6 Å", "the potential has no spin, and was given La in place of Nd"], "other_endings": [], "bonding": "shortest distance across 2.89 Å (O–Rb, the film's atom first); contacts within 1.17 times their covalent radii and 0.7 Å of both atoms' shortest: O–Rb 5.5 per nm² at 2.89–3.33 Å, V–Rb 1.1 per nm² at 3.95 Å", "structure": {"cell_A": [[-6.294, -3.634, 0.0], [6.294, -10.901, 0.0], [0.0, 0.0, 60.48]], "symbols": "Rb S S Nd Nd S S Rb Rb S S Nd Nd S S Rb Rb S S Nd Nd S S Rb Rb S S Nd Nd S S Rb Rb S S Nd Nd S S Rb Rb S S Nd Nd S S Rb Rb S S Nd Nd S S Rb Rb S S Nd Nd S S Rb Rb S S Nd Nd S S Rb O O Y Y V V O O O O O O O O Y Y V V O O O O O O O O Y Y V V O O O O O O O O Y Y V V O O O O O O O O Y Y V V O O O O O O O O Y Y V V O O O O O O O O Y Y V V O O O O O O O O Y Y V V O O O O O O O O Y Y V V O O O O O O O O Y Y V V O O O O O O O O Y Y V V O O O O O O O O Y Y V V O O O O O O", "substrate_atoms": 72, "positions_from_the_learned_potential_A": [[-0.03, -7.28, 7.79], [-2.08, -8.47, 9.83], [-0.03, -4.86, 9.78], [2.11, -6.05, 11.34], [-2.12, -6.06, 11.41], [0.02, -7.25, 12.95], [2.07, -3.64, 12.95], [0.0, -4.84, 15.21], [-2.1, -8.48, 15.21], [-2.1, -6.06, 17.5], [2.1, -6.06, 17.5], [-4.2, -7.27, 19.02], [0.0, -7.27, 19.02], [0.0, -4.84, 20.55], [-2.1, -8.48, 20.55], [2.1, -6.06, 22.84], [-2.1, -6.06, 22.84], [-0.03, -7.28, 25.0], [-4.17, -7.24, 25.04], [-2.12, -8.48, 26.68], [0.01, -4.84, 26.58], [2.06, -6.08, 28.09], [-2.04, -6.05, 28.2], [0.18, -7.37, 30.33], [-2.13, -3.65, 7.79], [-4.18, -4.83, 9.83], [4.17, -12.13, 9.78], [0.01, -2.41, 11.34], [2.08, -13.33, 11.41], [-2.08, -3.62, 12.95], [6.27, -10.91, 12.95], [-2.1, -1.21, 15.21], [-4.2, -4.84, 15.21], [-4.2, -2.42, 17.5], [-0.0, -2.42, 17.5], [-6.29, -3.63, 19.02], [-2.1, -3.63, 19.02], [-2.1, -1.21, 20.55], [-4.2, -4.84, 20.55], [0.0, -2.42, 22.84], [-4.2, -2.42, 22.84], [-2.12, -3.64, 25.02], [-6.26, -3.62, 25.04], [-4.2, -4.84, 26.72], [4.2, -12.1, 26.59], [-0.02, -2.43, 28.06], [2.13, -13.27, 28.2], [-2.01, -3.58, 30.31], [2.07, -10.92, 7.79], [0.01, -12.1, 9.83], [2.07, -8.49, 9.78], [4.21, -9.68, 11.34], [-0.02, -9.7, 11.41], [2.12, -10.89, 12.95], [4.17, -7.28, 12.95], [2.1, -8.48, 15.21], [0.0, -12.11, 15.21], [-0.0, -9.69, 17.5], [4.2, -9.69, 17.5], [-2.1, -10.9, 19.02], [2.1, -10.9, 19.02], [2.1, -8.48, 20.55], [0.0, -12.11, 20.55], [4.2, -9.69, 22.84], [0.0, -9.69, 22.84], [2.07, -10.91, 25.0], [-2.07, -10.88, 25.03], [-0.01, -12.12, 26.68], [2.11, -8.47, 26.56], [4.16, -9.7, 28.09], [0.03, -9.67, 28.14], [2.1, -10.71, 30.32], [-2.21, -6.85, 52.69], [1.31, -5.68, 52.69], [-0.87, -1.9, 51.37], [-3.17, -5.18, 51.37], [1.52, -13.31, 51.5], [0.73, -4.67, 51.51], [-3.06, -2.73, 51.55], [-0.98, -4.35, 51.55], [-5.34, -4.05, 51.55], [1.3, -3.03, 51.56], [1.27, -5.6, 50.13], [-2.17, -6.92, 50.13], [-0.6, -2.35, 49.2], [-3.43, -4.72, 49.2], [-2.41, -6.48, 47.92], [4.67, -11.48, 47.92], [-0.05, -3.32, 47.9], [-3.99, -3.75, 47.9], [1.64, -3.59, 47.89], [-5.68, -3.48, 47.89], [-0.65, -4.91, 47.9], [-3.39, -2.15, 47.9], [-3.43, -4.7, 46.6], [-0.61, -2.36, 46.6], [-2.19, -6.91, 45.68], [1.3, -5.61, 45.68], [-0.85, -1.93, 44.37], [-3.19, -5.13, 44.37], [1.53, -13.31, 44.37], [0.72, -4.66, 44.37], [-3.07, -2.7, 44.37], [-0.97, -4.37, 44.37], [-5.36, -4.0, 44.37], [1.32, -3.07, 44.37], [1.29, -5.61, 43.06], [-2.18, -6.91, 43.06], [-0.61, -2.37, 42.14], [-3.42, -4.7, 42.14], [-2.42, -6.48, 40.83], [4.67, -11.49, 40.83], [-0.04, -3.31, 40.83], [-4.0, -3.75, 40.83], [1.65, -3.61, 40.83], [-5.69, -3.46, 40.83], [-0.64, -4.91, 40.83], [-3.4, -2.16, 40.83], [-3.43, -4.7, 39.52], [-0.61, -2.36, 39.52], [-2.19, -6.91, 38.6], [1.3, -5.61, 38.6], [-0.84, -1.95, 37.33], [-3.2, -5.12, 37.33], [1.53, -13.31, 37.31], [0.73, -4.66, 37.31], [-3.08, -2.68, 37.3], [-0.95, -4.39, 37.31], [-5.37, -4.0, 37.28], [1.33, -3.07, 37.27], [1.28, -5.65, 35.99], [-2.17, -6.88, 35.99], [-0.62, -2.43, 35.05], [-3.43, -4.65, 35.05], [-2.47, -6.45, 33.88], [4.7, -11.54, 33.88], [-0.05, -3.32, 33.69], [-4.0, -3.76, 33.69], [1.66, -3.65, 33.68], [-5.71, -3.44, 33.69], [-0.63, -4.95, 33.55], [-3.42, -2.13, 33.54], [-3.44, -4.79, 32.5], [-0.62, -2.29, 32.49], [0.94, -12.3, 52.69], [4.46, -11.13, 52.69], [2.28, -7.35, 51.37], [-0.03, -10.63, 51.37], [-1.62, -7.86, 51.5], [3.88, -10.12, 51.51], [0.08, -8.18, 51.55], [2.17, -9.8, 51.55], [-2.2, -9.5, 51.55], [4.45, -8.48, 51.56], [4.42, -11.05, 50.13], [0.98, -12.37, 50.13], [2.54, -7.8, 49.2], [-0.29, -10.17, 49.2], [0.73, -11.94, 47.92], [1.52, -6.03, 47.92], [3.1, -8.77, 47.9], [-0.84, -9.2, 47.9], [4.78, -9.04, 47.89], [-2.53, -8.93, 47.89], [2.5, -10.37, 47.9], [-0.24, -7.6, 47.9], [-0.28, -10.15, 46.6], [2.54, -7.82, 46.6], [0.96, -12.36, 45.68], [4.44, -11.06, 45.68], [2.3, -7.38, 44.37], [-0.05, -10.58, 44.37], [-1.61, -7.86, 44.37], [3.87, -10.11, 44.37], [0.07, -8.15, 44.37], [2.18, -9.82, 44.37], [-2.21, -9.45, 44.37], [4.46, -8.52, 44.37], [4.44, -11.06, 43.06], [0.96, -12.36, 43.06], [2.53, -7.82, 42.14], [-0.28, -10.15, 42.14], [0.73, -11.93, 40.83], [1.53, -6.04, 40.83], [3.11, -8.76, 40.83], [-0.85, -9.2, 40.83], [4.8, -9.06, 40.83], [-2.54, -8.91, 40.83], [2.51, -10.36, 40.83], [-0.26, -7.61, 40.83], [-0.28, -10.15, 39.52], [2.54, -7.82, 39.52], [0.96, -12.36, 38.6], [4.44, -11.06, 38.6], [2.31, -7.4, 37.32], [-0.05, -10.57, 37.32], [-1.62, -7.86, 37.31], [3.87, -10.11, 37.31], [0.06, -8.13, 37.3], [2.19, -9.84, 37.3], [-2.23, -9.46, 37.28], [4.48, -8.51, 37.28], [4.43, -11.09, 35.99], [0.97, -12.32, 35.99], [2.54, -7.87, 35.02], [-0.3, -10.11, 35.01], [0.67, -11.91, 33.88], [1.56, -6.08, 33.88], [3.08, -8.78, 33.66], [-0.84, -9.21, 33.64], [4.79, -9.08, 33.61], [-2.55, -8.91, 33.61], [2.52, -10.43, 33.54], [-0.28, -7.56, 33.53], [-0.22, -10.2, 32.44], [2.45, -7.79, 32.45]], "relaxed_positions_A": [[-0.03, -7.28, 7.79], [-2.08, -8.47, 9.83], [-0.03, -4.86, 9.78], [2.11, -6.05, 11.34], [-2.12, -6.06, 11.41], [0.02, -7.25, 12.95], [2.07, -3.64, 12.95], [0.0, -4.84, 15.21], [-2.1, -8.48, 15.21], [-2.1, -6.06, 17.5], [2.1, -6.06, 17.5], [-4.2, -7.27, 19.02], [0.0, -7.27, 19.02], [0.0, -4.84, 20.55], [-2.1, -8.48, 20.55], [2.1, -6.06, 22.84], [-2.1, -6.06, 22.84], [-0.01, -7.27, 25.11], [-4.17, -7.24, 25.14], [-2.11, -8.48, 26.69], [0.02, -4.84, 26.65], [2.1, -6.07, 28.16], [-2.05, -6.06, 28.22], [0.07, -7.41, 30.25], [-2.13, -3.65, 7.79], [-4.18, -4.83, 9.83], [4.17, -12.13, 9.78], [0.01, -2.41, 11.34], [2.08, -13.33, 11.41], [-2.08, -3.62, 12.95], [6.27, -10.91, 12.95], [-2.1, -1.21, 15.21], [-4.2, -4.84, 15.21], [-4.2, -2.42, 17.5], [0.0, -2.42, 17.5], [-6.29, -3.63, 19.02], [-2.1, -3.63, 19.02], [-2.1, -1.21, 20.55], [-4.2, -4.84, 20.55], [0.0, -2.42, 22.84], [-4.2, -2.42, 22.84], [-2.11, -3.64, 25.13], [-6.26, -3.63, 25.14], [-4.19, -4.85, 26.74], [4.21, -12.1, 26.65], [-0.02, -2.43, 28.12], [2.12, -13.28, 28.21], [-2.02, -3.58, 30.28], [2.07, -10.92, 7.79], [0.01, -12.1, 9.83], [2.07, -8.49, 9.78], [4.21, -9.68, 11.34], [-0.02, -9.7, 11.41], [2.12, -10.89, 12.95], [4.17, -7.28, 12.95], [2.1, -8.48, 15.21], [0.0, -12.11, 15.21], [0.0, -9.69, 17.5], [4.2, -9.69, 17.5], [-2.1, -10.9, 19.02], [2.1, -10.9, 19.02], [2.1, -8.48, 20.55], [0.0, -12.11, 20.55], [4.2, -9.69, 22.84], [0.0, -9.69, 22.84], [2.09, -10.91, 25.11], [-2.07, -10.88, 25.12], [-0.01, -12.13, 26.69], [2.13, -8.46, 26.62], [4.19, -9.69, 28.16], [0.03, -9.68, 28.13], [2.04, -10.77, 30.23], [-2.21, -6.86, 52.66], [1.31, -5.68, 52.67], [-0.88, -1.9, 51.35], [-3.18, -5.18, 51.35], [1.52, -13.32, 51.48], [0.72, -4.67, 51.48], [-3.07, -2.73, 51.53], [-0.98, -4.35, 51.53], [-5.35, -4.05, 51.53], [1.3, -3.03, 51.54], [1.27, -5.6, 50.11], [-2.17, -6.93, 50.11], [-0.61, -2.36, 49.18], [-3.44, -4.72, 49.18], [-2.42, -6.49, 47.9], [4.66, -11.49, 47.9], [-0.05, -3.33, 47.88], [-4.0, -3.75, 47.88], [1.63, -3.59, 47.87], [-5.68, -3.49, 47.87], [-0.66, -4.92, 47.88], [-3.39, -2.16, 47.88], [-3.44, -4.71, 46.58], [-0.62, -2.37, 46.58], [-2.19, -6.91, 45.66], [1.29, -5.61, 45.66], [-0.85, -1.94, 44.35], [-3.2, -5.14, 44.35], [1.53, -13.31, 44.35], [0.71, -4.67, 44.35], [-3.08, -2.7, 44.35], [-0.97, -4.37, 44.35], [-5.36, -4.0, 44.35], [1.31, -3.08, 44.35], [1.28, -5.62, 43.04], [-2.19, -6.91, 43.04], [-0.62, -2.37, 42.12], [-3.43, -4.7, 42.12], [-2.43, -6.48, 40.81], [4.67, -11.5, 40.81], [-0.05, -3.32, 40.81], [-4.01, -3.76, 40.81], [1.64, -3.61, 40.81], [-5.69, -3.46, 40.81], [-0.64, -4.91, 40.8], [-3.41, -2.17, 40.8], [-3.44, -4.71, 39.5], [-0.62, -2.37, 39.5], [-2.19, -6.91, 38.58], [1.29, -5.61, 38.58], [-0.85, -1.95, 37.28], [-3.2, -5.13, 37.28], [1.52, -13.32, 37.28], [0.72, -4.66, 37.28], [-3.09, -2.68, 37.29], [-0.96, -4.4, 37.29], [-5.38, -4.01, 37.26], [1.33, -3.07, 37.26], [1.27, -5.65, 35.97], [-2.18, -6.89, 35.96], [-0.62, -2.42, 35.04], [-3.44, -4.66, 35.04], [-2.47, -6.45, 33.82], [4.69, -11.53, 33.82], [-0.06, -3.32, 33.68], [-4.01, -3.76, 33.68], [1.65, -3.64, 33.67], [-5.71, -3.44, 33.67], [-0.64, -4.95, 33.55], [-3.43, -2.13, 33.55], [-3.44, -4.79, 32.49], [-0.63, -2.29, 32.49], [0.94, -12.31, 52.66], [4.45, -11.13, 52.67], [2.27, -7.35, 51.35], [-0.03, -10.63, 51.35], [-1.63, -7.87, 51.48], [3.87, -10.12, 51.48], [0.08, -8.18, 51.53], [2.17, -9.8, 51.53], [-2.2, -9.5, 51.53], [4.44, -8.49, 51.54], [4.41, -11.06, 50.11], [0.97, -12.38, 50.11], [2.54, -7.81, 49.18], [-0.29, -10.17, 49.18], [0.73, -11.94, 47.9], [1.52, -6.04, 47.9], [3.09, -8.78, 47.88], [-0.85, -9.2, 47.88], [4.78, -9.04, 47.87], [-2.53, -8.94, 47.87], [2.49, -10.37, 47.88], [-0.25, -7.61, 47.88], [-0.29, -10.16, 46.58], [2.53, -7.82, 46.58], [0.95, -12.36, 45.66], [4.44, -11.06, 45.66], [2.29, -7.39, 44.35], [-0.05, -10.59, 44.35], [-1.62, -7.86, 44.35], [3.86, -10.12, 44.35], [0.07, -8.16, 44.35], [2.17, -9.82, 44.35], [-2.22, -9.45, 44.35], [4.46, -8.53, 44.35], [4.43, -11.07, 43.04], [0.96, -12.36, 43.04], [2.53, -7.82, 42.12], [-0.28, -10.15, 42.12], [0.72, -11.93, 40.81], [1.52, -6.05, 40.81], [3.1, -8.77, 40.81], [-0.86, -9.21, 40.81], [4.79, -9.06, 40.81], [-2.55, -8.91, 40.81], [2.5, -10.36, 40.8], [-0.26, -7.62, 40.8], [-0.29, -10.16, 39.5], [2.53, -7.82, 39.5], [0.95, -12.36, 38.58], [4.44, -11.06, 38.58], [2.3, -7.4, 37.27], [-0.06, -10.58, 37.28], [-1.63, -7.87, 37.28], [3.87, -10.11, 37.28], [0.06, -8.14, 37.28], [2.18, -9.84, 37.28], [-2.23, -9.46, 37.26], [4.48, -8.51, 37.26], [4.42, -11.09, 35.96], [0.97, -12.33, 35.97], [2.53, -7.87, 35.02], [-0.3, -10.12, 35.02], [0.68, -11.91, 33.83], [1.55, -6.07, 33.82], [3.07, -8.77, 33.64], [-0.84, -9.21, 33.65], [4.78, -9.07, 33.61], [-2.55, -8.91, 33.61], [2.51, -10.42, 33.55], [-0.29, -7.56, 33.55], [-0.23, -10.2, 32.45], [2.45, -7.78, 32.45]], "largest_force_eV_per_A": 0.071}, "notes_on_the_results": {"warnings": ["RbNdS₂'s bare levels, and so the dipole, are those of its partly filled plane, and may be far from a real surface's. So may the line-up, where the crystals hardly bond.", "In r²SCAN's narrower gaps the two crystals' bands overlap, so charge that passes between them may make the offsets too small."]}, "run_times": ["structure search with the learned potential PET-MAD and D3 (216 atoms): 429 s on 16 vCPUs (AMD EPYC).", "r²SCAN+rVV10 potentials and edges of a bulk crystal in our DFT code, 2 runs (4 to 12 atoms): 6 to 9 s each on 16 vCPUs (AMD EPYC).", "HSE06 band edges of a bulk crystal in our DFT code (4 atoms): 14 s on 16 vCPUs (AMD EPYC).", "HSE06 band edges of a bulk crystal in our DFT code (12 atoms): 21 s on 16 vCPUs (Intel Xeon).", "r²SCAN+rVV10 relaxation of a slab in our DFT code, 3 runs (72 to 216 atoms): 111 to 1,216 s each on 16 vCPUs (Intel Xeon).", "r²SCAN+rVV10 single point of a slab in our DFT code, 3 runs (72 to 216 atoms): 42 to 383 s each on 16 vCPUs (AMD EPYC)."]}